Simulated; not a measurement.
{"material": "R-3m Ba₃Nb₂O₈(0001) on R-3m CdCl₂(0001)", "family": "junctions of semiconductors and insulators", "design": {"substrate": "CdCl2", "film": "Ba3Nb2O8", "fit": 1}, "method": "One abrupt interface between two stoichiometric slabs in vacuum, at 0 K, with the film strained to the substrate. Each crystal was relaxed beforehand in r²SCAN+rVV10 in VASP. The learned potential PET-MAD ranked its faces and endings, and with D3 chose the arrangement, and but for a ferromagnet set the film's thinning and inner displacements and each slab's far face, which DFT holds as they are. r²SCAN+rVV10 in our DFT code (PAW, 480 eV, dipole correction) relaxed up to 6 Å on each side of the interface, and the same atoms of each slab alone, for up to three pairs of endings. The values are those of the pair with the highest work of separation less what its two cuts cost in the potential. Band edges are those of the unstrained bulk crystals in HSE06, plus any spin–orbit shift from r²SCAN in VASP, lined up by the atoms' potentials in each slab's middle, and followed to the interface along any field there.", "check_against_measurements": {"summary": "The valence offsets were compared with published measurements on 103 pairs, whatever face was measured, and the conduction offsets on 40, many of them derived from measured gaps. They were 0.91 and 0.93 eV off (root mean square). Half of the valence offsets were within 0.38 eV, but 19 missed by over 1 eV, and the worst by 3.9 eV. Sorted afterwards, those with a face that is said to be made neutral by a partly filled plane, or with a warning of a field, did no better than predicting no change, and those with a gap of over 6 eV were about 1.2 eV off. The work and the dipole are unchecked. About a fifth of the library was added after this comparison: most of its magnets, ordered alloys and semimetals, every crystal of over 24 atoms, and those with Pr, Nd or a noble gas.", "properties": {"valence offset": {"bar": "missed, with a mean error in a change of 0.92 eV, against a bar of 0.35 and 1.76 for predicting no change", "least_change_taken_as_resolved": "0.95 eV"}, "conduction offset": {"bar": "missed, with a mean error in a change of 0.70 eV, against a bar of 0.35 and 1.42 for predicting no change", "least_change_taken_as_resolved": "0.95 eV"}}}, "known_limit": "Our DFT code often warns that a k-mesh, which is shifted off Γ, lacks the crystal's symmetry. For 107 bulk crystals with that warning, the HSE06 gaps were within 0.1 eV of VASP's. Its effect on the slabs is untested.", "warnings": ["Nothing tests whether the two crystals would react, or whether this interface could be grown. Other faces, endings or oxygen contents can give very different values."], "substrate": {"formula": "CdCl2", "space_group": "R-3m", "lattice_lengths_A": [3.84, 3.84, 17.376], "face": "(0001)", "cells_in_the_ending": 1, "outer_planes_before_relaxing": "Cl, Cd at 1.4 Å, Cl at 2.9 Å", "hse06_gap_eV": 4.86, "spin_orbit_coupling_included": true, "bare_ionisation_energy_eV": 8.77, "bare_electron_affinity_eV": 3.91}, "film": {"formula": "Ba3Nb2O8", "space_group": "R-3m", "lattice_lengths_A": [6.006, 6.006, 21.349], "face": "(0001)", "cells_in_the_ending": 1, "outer_planes_before_relaxing": "Ba, O₃ at 0.7 Å, Nb at 1.3 Å, O at 2.6 Å", "hse06_gap_eV": 6.19, "spin_orbit_coupling_included": true, "bare_ionisation_energy_eV": 5.34, "bare_electron_affinity_eV": -0.85}, "fit": "3 cells of Ba₃Nb₂O₈(0001) on 7 of CdCl₂(0001), with [01-10] along [41-50], in 89.4 Å² and 201 atoms; the film is strained by −2.3% and −2.3% in the plane and +1.8% along its normal", "values": {"valence_offset_eV": 3.29, "conduction_offset_eV": 4.62, "work_of_separation_J_per_m2": 0.21, "shortest_distance_across_A": 3.36, "interface_dipole_eV": -0.14, "alignment": "staggered (type II), with the lower conduction edge in CdCl₂ and the higher valence edge in Ba₃Nb₂O₈"}, "standard_errors": {}, "definitions": {"valence_offset_eV": "The film's valence edge less the substrate's.", "conduction_offset_eV": "The film's conduction edge less the substrate's.", "work_of_separation_J_per_m2": "The energy to part the interface into two relaxed slabs, with the film still strained.", "shortest_distance_across_A": "The shortest distance between an atom of the substrate and one of the film.", "interface_dipole_eV": "How far joining raises the film's levels against the substrate's, from where a common vacuum level puts them."}, "search": ["the learned potential PET-MAD, with D3's dispersion, relaxed 32 placings, and has a work of separation of 0.40 J/m² for this one", "CdCl₂ ends, before relaxing and in one cell of its face, in Cl, Cd at 1.4 Å, Cl at 2.9 Å", "Ba₃Nb₂O₈ ends, before relaxing and in one cell of its face, in Ba, O₃ at 0.7 Å, Nb at 1.3 Å, O at 2.6 Å"], "other_endings": [], "bonding": "shortest distance across 3.36 Å (Ba–Cl, the film's atom first); contacts within 1.17 times their covalent radii and 0.7 Å of both atoms' shortest: Ba–Cl 3.4 per nm² at 3.36–3.44 Å", "structure": {"cell_A": [[-1.92, 9.977, 0.0], [-7.68, -6.651, 0.0], [0.0, 0.0, 57.6]], "symbols": "Cl Cd Cl Cl Cd Cl Cl Cd Cl Cl Cd Cl Cl Cd Cl Cl Cd Cl Cl Cd Cl Cl Cd Cl Cl Cd Cl Cl Cd Cl Cl Cd Cl Cl Cd Cl Cl Cd Cl Cl Cd Cl Cl Cd Cl Cl Cd Cl Cl Cd Cl Cl Cd Cl Cl Cd Cl Cl Cd Cl Cl Cd Cl Cl Cd Cl Cl Cd Cl Cl Cd Cl Cl Cd Cl Cl Cd Cl Cl Cd Cl Cl Cd Cl Ba O O O Nb O Ba O Nb O O O Ba Ba O O O Nb O Ba O Nb O O O Ba Ba O O O Nb O Ba O Nb O O O Ba Ba O O O Nb O Ba O Nb O O O Ba Ba O O O Nb O Ba O Nb O O O Ba Ba O O O Nb O Ba O Nb O O O Ba Ba O O O Nb O Ba O Nb O O O Ba Ba O O O Nb O Ba O Nb O O O Ba Ba O O O Nb O Ba O Nb O O O Ba", "substrate_atoms": 84, "positions_from_the_learned_potential_A": [[-3.84, -2.22, 7.1], [-3.84, -0.0, 8.54], [-5.76, -1.11, 9.98], [-3.84, -0.0, 12.94], [-5.76, -1.11, 14.38], [-3.84, -2.22, 15.82], [-5.76, -1.11, 18.73], [-3.84, -2.22, 20.17], [-3.84, -0.0, 21.61], [-3.81, -2.24, 24.55], [-5.75, -3.34, 25.9], [-5.73, -1.1, 27.36], [-5.76, 1.11, 7.1], [-5.76, 3.32, 8.54], [-7.68, 2.22, 9.98], [-5.76, 3.33, 12.94], [-7.68, 2.22, 14.38], [-5.76, 1.11, 15.82], [-7.68, 2.22, 18.73], [-5.76, 1.11, 20.17], [-5.76, 3.33, 21.61], [-5.78, 1.11, 24.55], [-7.7, 0.02, 25.96], [-7.7, 2.23, 27.42], [-1.92, 1.11, 7.1], [-1.92, 3.32, 8.54], [-3.84, 2.22, 9.98], [-1.92, 3.33, 12.94], [-3.84, 2.22, 14.38], [-1.92, 1.11, 15.82], [-3.84, 2.22, 18.73], [-1.92, 1.11, 20.17], [-1.92, 3.33, 21.61], [-1.9, 1.13, 24.54], [-3.82, -0.0, 25.86], [-3.83, 2.2, 27.36], [-3.84, 4.43, 7.1], [-3.84, 6.65, 8.54], [-5.76, 5.54, 9.98], [-3.84, 6.65, 12.94], [-5.76, 5.54, 14.38], [-3.84, 4.43, 15.82], [-5.76, 5.54, 18.73], [-3.84, 4.43, 20.17], [-3.84, 6.65, 21.61], [-3.82, 4.44, 24.57], [-5.77, 3.34, 25.92], [-5.76, 5.52, 27.44], [-7.68, 4.43, 7.1], [-5.76, -3.33, 8.54], [-7.68, -4.43, 9.98], [-5.76, -3.33, 12.94], [-7.68, -4.43, 14.38], [-7.68, 4.43, 15.82], [-7.68, -4.43, 18.73], [-7.68, 4.43, 20.17], [-5.76, -3.33, 21.61], [-7.67, 4.43, 24.51], [-9.58, 3.34, 25.91], [-7.65, -4.41, 27.41], [-7.68, -2.22, 7.1], [-7.68, -0.0, 8.54], [-1.92, 5.54, 9.98], [-7.68, -0.0, 12.94], [-1.92, 5.54, 14.38], [-7.68, -2.22, 15.82], [-1.92, 5.54, 18.73], [-7.68, -2.22, 20.17], [-7.68, -0.0, 21.61], [-7.67, -2.19, 24.55], [-1.88, 3.35, 25.96], [-1.91, 5.54, 27.46], [-1.92, 7.76, 7.1], [-0.0, -0.0, 8.54], [-1.92, -1.11, 9.98], [-0.0, -0.0, 12.94], [-1.92, -1.11, 14.38], [-1.92, 7.76, 15.82], [-1.92, -1.11, 18.73], [-1.92, 7.76, 20.17], [-0.0, -0.0, 21.61], [-1.94, 7.75, 24.56], [-3.83, 6.62, 26.0], [-1.91, -1.08, 27.39], [-6.82, 1.09, 50.5], [-2.15, -0.91, 49.89], [-1.68, 7.25, 49.92], [-8.97, 3.59, 49.89], [-1.71, 5.53, 49.25], [-6.84, 1.11, 48.04], [-2.34, 8.84, 47.79], [-1.71, 5.56, 47.4], [-1.07, 2.2, 46.18], [-8.44, 1.7, 45.53], [-0.79, 0.5, 45.54], [-3.58, 7.73, 45.53], [-1.71, 5.53, 44.85], [-2.35, 8.86, 43.38], [-3.3, 6.04, 42.69], [-1.36, 3.9, 42.7], [-8.15, -0.0, 42.7], [-1.07, 2.2, 42.04], [-2.36, 8.86, 40.79], [-1.71, 5.53, 40.49], [-4.92, 6.64, 40.19], [-2.35, 8.86, 38.94], [-7.8, -1.63, 38.28], [-2.07, 7.15, 38.29], [-2.94, 4.4, 38.28], [-4.91, 6.64, 37.6], [-1.71, 5.53, 36.13], [-8.42, 1.6, 35.44], [-0.72, 0.57, 35.45], [-3.67, 7.76, 35.45], [-2.35, 8.85, 34.78], [-1.75, 5.5, 33.59], [-4.87, 6.69, 33.16], [-2.39, 8.8, 32.94], [-1.7, 5.53, 31.73], [-3.16, 6.43, 31.06], [-1.76, 3.81, 31.08], [-7.85, -0.32, 31.1], [-2.3, 8.87, 30.42], [-4.9, 6.64, 50.5], [-7.91, -2.02, 49.89], [-5.52, -3.84, 49.92], [-5.13, -0.84, 49.89], [-7.47, 4.42, 49.25], [-4.92, 6.65, 48.04], [-6.18, -2.25, 47.79], [-7.47, 4.46, 47.4], [-6.83, 1.1, 46.18], [-4.6, -2.73, 45.53], [-6.55, -0.6, 45.54], [-7.42, -3.36, 45.53], [-7.47, 4.42, 44.85], [-6.19, -2.23, 43.38], [-7.14, -5.05, 42.69], [-7.12, 2.79, 42.7], [-6.23, 5.54, 42.7], [-6.83, 1.1, 42.04], [-6.2, -2.23, 40.79], [-7.47, 4.42, 40.49], [-1.08, 2.21, 40.19], [-6.19, -2.23, 38.94], [-5.88, 3.92, 38.28], [-5.91, -3.93, 38.29], [-8.7, 3.29, 38.28], [-1.07, 2.21, 37.6], [-7.47, 4.42, 36.13], [-4.58, -2.83, 35.44], [-6.48, -0.53, 35.45], [-7.51, -3.33, 35.45], [-6.19, -2.23, 34.79], [-7.62, 4.39, 33.64], [-1.04, 2.23, 33.16], [-6.26, -2.29, 32.94], [-7.49, 4.42, 31.79], [-7.03, -4.72, 31.07], [-7.46, 2.7, 31.12], [-5.99, 5.3, 31.19], [-6.2, -2.3, 30.42], [-1.06, 2.2, 50.5], [-5.99, 3.53, 49.89], [-3.6, 1.7, 49.92], [-3.21, 4.7, 49.89], [-3.63, -0.01, 49.25], [-1.08, 2.22, 48.04], [-4.26, 3.3, 47.79], [-3.63, 0.02, 47.4], [-4.91, 6.64, 46.18], [-2.68, 2.81, 45.53], [-4.63, 4.94, 45.54], [-5.5, 2.18, 45.53], [-3.63, -0.01, 44.85], [-4.27, 3.31, 43.38], [-5.22, 0.49, 42.69], [-3.28, -1.64, 42.7], [-2.39, 1.1, 42.7], [-4.91, 6.64, 42.04], [-4.28, 3.32, 40.79], [-3.63, -0.02, 40.49], [-6.84, 1.1, 40.19], [-4.27, 3.31, 38.94], [-2.04, -0.52, 38.28], [-3.99, 1.61, 38.29], [-4.86, -1.14, 38.28], [-6.83, 1.1, 37.6], [-3.63, -0.01, 36.13], [-2.66, 2.71, 35.44], [-4.56, 5.01, 35.45], [-5.59, 2.21, 35.45], [-4.27, 3.31, 34.79], [-3.75, -0.07, 33.59], [-6.78, 1.08, 33.16], [-4.32, 3.31, 32.94], [-3.64, -0.0, 31.73], [-5.05, 0.95, 31.06], [-3.72, -1.72, 31.06], [-2.07, 0.77, 31.16], [-4.31, 3.39, 30.43]], "relaxed_positions_A": [[-3.84, -2.22, 7.1], [-3.84, -0.0, 8.54], [-5.76, -1.11, 9.98], [-3.84, 0.0, 12.94], [-5.76, -1.11, 14.38], [-3.84, -2.22, 15.82], [-5.76, -1.11, 18.73], [-3.84, -2.22, 20.17], [-3.84, 0.0, 21.61], [-3.81, -2.25, 24.56], [-5.75, -3.34, 25.97], [-5.72, -1.09, 27.37], [-5.76, 1.11, 7.1], [-5.76, 3.32, 8.54], [-7.68, 2.22, 9.98], [-5.76, 3.33, 12.94], [-7.68, 2.22, 14.38], [-5.76, 1.11, 15.82], [-7.68, 2.22, 18.73], [-5.76, 1.11, 20.17], [-5.76, 3.33, 21.61], [-5.78, 1.12, 24.56], [-7.7, 0.02, 26.04], [-7.69, 2.24, 27.45], [-1.92, 1.11, 7.1], [-1.92, 3.32, 8.54], [-3.84, 2.22, 9.98], [-1.92, 3.33, 12.94], [-3.84, 2.22, 14.38], [-1.92, 1.11, 15.82], [-3.84, 2.22, 18.73], [-1.92, 1.11, 20.17], [-1.92, 3.33, 21.61], [-1.89, 1.14, 24.55], [-3.82, 0.0, 25.9], [-3.83, 2.19, 27.39], [-3.84, 4.43, 7.1], [-3.84, 6.65, 8.54], [-5.76, 5.54, 9.98], [-3.84, 6.65, 12.94], [-5.76, 5.54, 14.38], [-3.84, 4.43, 15.82], [-5.76, 5.54, 18.73], [-3.84, 4.43, 20.17], [-3.84, 6.65, 21.61], [-3.82, 4.44, 24.59], [-5.76, 3.33, 25.98], [-5.77, 5.52, 27.47], [-7.68, 4.43, 7.1], [-5.76, -3.33, 8.54], [-7.68, -4.43, 9.98], [-5.76, -3.33, 12.94], [-7.68, -4.43, 14.38], [-7.68, 4.43, 15.82], [-7.68, -4.43, 18.73], [-7.68, 4.43, 20.17], [-5.76, -3.33, 21.61], [-7.67, 4.43, 24.54], [-9.58, 3.34, 25.98], [-7.65, -4.42, 27.45], [-7.68, -2.22, 7.1], [-7.68, -0.0, 8.54], [-1.92, 5.54, 9.98], [-7.68, 0.0, 12.94], [-1.92, 5.54, 14.38], [-7.68, -2.22, 15.82], [-1.92, 5.54, 18.73], [-7.68, -2.22, 20.17], [-7.68, 0.0, 21.61], [-7.68, -2.19, 24.58], [-1.88, 3.35, 26.04], [-1.91, 5.54, 27.5], [-1.92, 7.76, 7.1], [-0.0, -0.0, 8.54], [-1.92, -1.11, 9.98], [0.0, 0.0, 12.94], [-1.92, -1.11, 14.38], [-1.92, 7.76, 15.82], [-1.92, -1.11, 18.73], [-1.92, 7.76, 20.17], [0.0, 0.0, 21.61], [-1.93, 7.75, 24.59], [-3.83, 6.63, 26.07], [-1.93, -1.08, 27.41], [-6.81, 1.1, 50.49], [-2.14, -0.9, 49.87], [-1.66, 7.25, 49.9], [-8.96, 3.59, 49.88], [-1.69, 5.54, 49.24], [-6.83, 1.12, 48.02], [-2.33, 8.84, 47.77], [-1.7, 5.57, 47.38], [-1.06, 2.21, 46.16], [-8.43, 1.7, 45.51], [-0.78, 0.51, 45.52], [-3.56, 7.73, 45.51], [-1.7, 5.54, 44.83], [-2.34, 8.86, 43.36], [-3.28, 6.04, 42.68], [-1.35, 3.9, 42.68], [-8.14, 0.0, 42.68], [-1.06, 2.21, 42.02], [-2.34, 8.86, 40.77], [-1.69, 5.53, 40.47], [-4.9, 6.64, 40.17], [-2.34, 8.86, 38.92], [-7.79, -1.62, 38.26], [-2.06, 7.16, 38.27], [-2.92, 4.41, 38.27], [-4.9, 6.64, 37.58], [-1.7, 5.54, 36.11], [-8.4, 1.61, 35.43], [-0.71, 0.58, 35.43], [-3.66, 7.76, 35.43], [-2.33, 8.86, 34.78], [-1.85, 5.43, 33.53], [-4.82, 6.74, 33.17], [-2.43, 8.73, 32.93], [-1.7, 5.53, 31.68], [-3.17, 6.38, 30.96], [-1.69, 3.83, 30.98], [-7.86, -0.26, 31.1], [-2.31, 8.88, 30.48], [-4.89, 6.64, 50.49], [-7.9, -2.01, 49.87], [-5.5, -3.83, 49.9], [-5.12, -0.84, 49.88], [-7.45, 4.43, 49.24], [-4.91, 6.66, 48.02], [-6.17, -2.24, 47.77], [-7.46, 4.46, 47.38], [-6.82, 1.1, 46.16], [-4.59, -2.73, 45.51], [-6.54, -0.6, 45.52], [-7.4, -3.35, 45.51], [-7.46, 4.43, 44.83], [-6.18, -2.22, 43.36], [-7.12, -5.04, 42.68], [-7.11, 2.8, 42.68], [-6.22, 5.54, 42.68], [-6.82, 1.1, 42.02], [-6.18, -2.22, 40.77], [-7.45, 4.42, 40.47], [-1.06, 2.21, 40.17], [-6.18, -2.23, 38.92], [-5.87, 3.92, 38.26], [-5.9, -3.93, 38.27], [-8.68, 3.3, 38.27], [-1.06, 2.21, 37.58], [-7.46, 4.43, 36.11], [-4.56, -2.83, 35.43], [-6.47, -0.53, 35.43], [-7.5, -3.32, 35.43], [-6.18, -2.23, 34.79], [-7.73, 4.31, 33.57], [-1.01, 2.26, 33.18], [-6.27, -2.33, 32.93], [-7.5, 4.42, 31.73], [-7.03, -4.74, 30.97], [-7.4, 2.73, 31.02], [-6.0, 5.34, 31.19], [-6.2, -2.27, 30.48], [-1.05, 2.21, 50.49], [-5.98, 3.53, 49.87], [-3.58, 1.71, 49.9], [-3.2, 4.7, 49.88], [-3.61, -0.0, 49.24], [-1.07, 2.22, 48.02], [-4.25, 3.3, 47.77], [-3.62, 0.03, 47.38], [-4.9, 6.64, 46.16], [-2.67, 2.81, 45.51], [-4.62, 4.94, 45.52], [-5.48, 2.19, 45.51], [-3.62, -0.01, 44.83], [-4.26, 3.32, 43.36], [-5.2, 0.5, 42.68], [-3.27, -1.64, 42.68], [-2.38, 1.11, 42.68], [-4.9, 6.64, 42.02], [-4.26, 3.32, 40.77], [-3.61, -0.01, 40.47], [-6.82, 1.1, 40.17], [-4.26, 3.32, 38.92], [-2.03, -0.51, 38.26], [-3.98, 1.62, 38.27], [-4.84, -1.14, 38.27], [-6.82, 1.1, 37.58], [-3.62, -0.01, 36.11], [-2.64, 2.72, 35.43], [-4.55, 5.01, 35.43], [-5.58, 2.22, 35.43], [-4.26, 3.32, 34.79], [-3.83, -0.11, 33.51], [-6.73, 1.13, 33.17], [-4.34, 3.24, 32.94], [-3.64, 0.0, 31.66], [-5.06, 0.92, 30.94], [-3.64, -1.7, 30.96], [-2.07, 0.82, 31.14], [-4.31, 3.42, 30.49]], "largest_force_eV_per_A": 0.037}, "run_times": ["structure search with the learned potential PET-MAD and D3 (201 atoms): 416 s on 16 vCPUs (AMD EPYC).", "r²SCAN+rVV10 potentials and edges of a bulk crystal in our DFT code, 2 runs (3 to 13 atoms): 5 to 6 s each on 16 vCPUs (AMD EPYC).", "HSE06 band edges of a bulk crystal in our DFT code, 2 runs (3 to 13 atoms): 5 to 11 s each on 16 vCPUs (AMD EPYC).", "r²SCAN+rVV10 relaxation of a slab in our DFT code, 3 runs (84 to 201 atoms): 30 to 1,205 s each on 16 vCPUs (AMD EPYC, Intel Xeon).", "r²SCAN+rVV10 single point of a slab in our DFT code (201 atoms): 475 s on 60 vCPUs (AMD EPYC).", "r²SCAN+rVV10 single point of a slab in our DFT code, 2 runs (84 to 117 atoms): 56 to 155 s each on 16 vCPUs (AMD EPYC)."]}